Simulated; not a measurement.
{"formula": "MnPd4Pt", "space_group": "Cmmm", "property": "plasma frequency and Fermi velocity", "method": {"name": "r²SCAN", "program": "The DFT code and BoltzTraP2 26.3.1", "known_error": "In our tests on 28 metals, its plasma frequencies missed the measured ones by 13% in the median and were mostly too high, most of all in the magnets Fe and FeSn, at 1.7 and 2.6 times the measured."}, "notes": ["BoltzTraP2 interpolated the bands from 961 irreducible k-points. The sums over the Fermi surface are at 300 K, without spin–orbit coupling. The plasma frequency is Drude's, unscreened. All electrons are taken to have one mean free path λ, which isn't calculated. Correlations that make electrons heavier are left out.", "These are the figures of the magnetic order that is given, and can change much with that order.", "The remaining notes are on the crystal's structure and ground state.", "r²SCAN can give a metal moments that are too large, or that the real one lacks, and can choose the wrong order."], "values": {"plasma_frequency_eV": 5.27, "rms_fermi_velocity_1e5_m_per_s": 5.04, "resistivity_times_mean_free_path_1e-16_ohm_m2": 10.5, "lowest_plasma_frequency_eV": 5.06, "highest_plasma_frequency_eV": 5.41, "resistivity_times_mean_free_path_along_best_axis_1e-16_ohm_m2": 9.85, "resistivity_times_mean_free_path_along_worst_axis_1e-16_ohm_m2": 11.6, "spin_polarisation_of_current_percent": 31}, "structure": {"cell": {"a": 3.885, "b": 11.749, "c": 3.919}, "sites": [["Mn", "2a", 0, 0, 0], ["Pd", "4i", 0, 0.3363, 0], ["Pd", "4j", 0, 0.166, 0.5], ["Pt", "2c", 0.5, 0, 0.5]], "relaxed_in": "r²SCAN", "starting_structure": "a guess, made by putting other elements into another crystal's structure, and relaxing or resizing it with learned potentials"}, "ground_state": {"method": "r²SCAN", "program": "dft", "energy_above_hull_meV_per_atom": 0, "magnetic_order": "ferromagnetic"}, "notes_on_the_results": {"notes": ["The plasma frequency is 5.41 eV along a, 5.33 along c and 5.06 along b, with a root mean square of 5.27.", "The resistivity times λ is 9.85 × 10⁻¹⁶ Ω m² along a, 10.3 along c and 11.6 along b, with a harmonic mean of 10.5.", "The mean plasma frequency is 4.27 eV for the majority spin and 3.09 eV for the minority spin, which add in squares. In these sums the two spins have 0.25 and 0.38 states per eV and atom, with root-mean-square velocities of 6.49 and 3.80 × 10⁵ m/s. With one relaxation time, the current's spin polarisation is 31%, in favour of the majority spin."]}, "run_times": {"this_property": ["r²SCAN single point with band energies, 6 runs (6 atoms, 972 k-points, spin-polarised): from 13 s (bands at 149 k-points) to 20 s (bands at 320 k-points) on 16 vCPUs (AMD EPYC), summing to 1.7 min.", "BoltzTraP2, band interpolation and Boltzmann transport, 3 runs (6 atoms, 15 bands): from 18 s (149 irreducible k-points) to 26 s (961 irreducible k-points) on 4 vCPUs (AMD EPYC), summing to 67 s.", "Together these used 31 vCPU-minutes."]}}